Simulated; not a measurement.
{"series": "Paramagnetic pairs with an interstitial F in monoclinic ZrO₂, at the charge +1", "what_changes": "its partner (a small v is a vacancy)", "about": "These values are gathered from the members' own records, and the series may have further members that aren't given here. A pair of members is compared in the methods that have both. The methods disagree on it if two put it in opposite orders, each by more than any stated margin, and it's otherwise too close to tell if one is within that margin. Signs are counted likewise. A percentage is null where the mean size is within the margin. Agreement between methods doesn't show that they're right.", "quantities": [{"quantity": "the principal hyperfine coupling of ¹⁷O, for the shell and along the axis where it's largest in HSE06, in MHz", "methods_and_checks": ["These are calculated by DFT in VASP, in HSE06, a dielectric-dependent PBE0, r²SCAN and PBEsol, all at HSE06's static structure, with no spin–orbit coupling. Even in the hybrids, a small isotropic part can be off by tens of per cent or more for that reason, as each record's tests on radicals show. Each cell has one k-point. For the same spin density a coupling goes as 1/S. Against measured couplings, HSE06's median error in size was 7% for nuclei other than transition-metal guests' own, which passed our check, and 39% for those, which missed it: d³ and d⁵ ions were too small, and the d⁷ and d⁸ ions of Co, Ni and Cu too large."], "members": [{"member": "Cl_O, S = 1/2", "note": "on site 2 of O's 2 kinds (3 Zr at a mean 2.09 Å in the crystal); a small coupling of Zr is rough; never the lowest charge", "HSE06": -268.0, "DD-PBE0": -259.0, "r²SCAN": -291.0, "PBEsol": -202.0}, {"member": "F_O, S = 1/2", "note": "on site 2 of O's 2 kinds (3 Zr at a mean 2.09 Å in the crystal); a small coupling of Zr is rough", "HSE06": -294.0, "DD-PBE0": -285.0, "r²SCAN": -324.0, "PBEsol": -222.0}, {"member": "H_i, S = 1/2", "note": "a small coupling of Zr is rough", "HSE06": -295.0, "DD-PBE0": -285.0, "r²SCAN": -322.0, "PBEsol": -229.0}, {"member": "Nb_Zr, S = 1/2", "note": "a small coupling of Zr is rough; perhaps not the lowest state", "HSE06": -297.0, "DD-PBE0": -287.0, "r²SCAN": -325.0, "PBEsol": -231.0}], "agreement": {"margin": 1.0, "all methods": {"on_each_member's_sign": {"agree": 4, "disagree": 0}, "on_each_pair's_order": {"agree": 4, "disagree": 1, "too_close_to_tell": 1}}, "DD-PBE0 against HSE06": {"on_each_member's_sign": {"agree": 4, "disagree": 0}, "on_each_pair's_order": {"agree": 5, "disagree": 0, "too_close_to_tell": 1}, "mean_difference": 9.5, "mean_absolute_difference_as_percent_of_the_mean_size": 3.3, "mean_absolute_difference_in_changes_between_members_as_percent_of_their_mean_size": 4.5}, "r²SCAN against HSE06": {"on_each_member's_sign": {"agree": 4, "disagree": 0}, "on_each_pair's_order": {"agree": 4, "disagree": 0, "too_close_to_tell": 2}, "mean_difference": -27.0, "mean_absolute_difference_as_percent_of_the_mean_size": 9.4, "mean_absolute_difference_in_changes_between_members_as_percent_of_their_mean_size": 25.0}, "PBEsol against HSE06": {"on_each_member's_sign": {"agree": 4, "disagree": 0}, "on_each_pair's_order": {"agree": 5, "disagree": 0, "too_close_to_tell": 1}, "mean_difference": 67.5, "mean_absolute_difference_as_percent_of_the_mean_size": 23.4, "mean_absolute_difference_in_changes_between_members_as_percent_of_their_mean_size": 20.5}}}, {"quantity": "the principal hyperfine coupling of ⁹¹Zr, for the shell and along the axis where it's largest in HSE06, in MHz", "methods_and_checks": ["These are calculated by DFT in VASP, in HSE06, a dielectric-dependent PBE0, r²SCAN and PBEsol, all at HSE06's static structure, with no spin–orbit coupling. Even in the hybrids, a small isotropic part can be off by tens of per cent or more for that reason, as each record's tests on radicals show. Each cell has one k-point. For the same spin density a coupling goes as 1/S. Against measured couplings, HSE06's median error in size was 7% for nuclei other than transition-metal guests' own, which passed our check, and 39% for those, which missed it: d³ and d⁵ ions were too small, and the d⁷ and d⁸ ions of Co, Ni and Cu too large."], "members": [{"member": "Cl_O, S = 1/2", "note": "on site 2 of O's 2 kinds (3 Zr at a mean 2.09 Å in the crystal); a small coupling of Zr is rough; never the lowest charge", "HSE06": 9.18, "DD-PBE0": 8.15, "r²SCAN": 8.09, "PBEsol": 7.14}, {"member": "F_O, S = 1/2", "note": "on site 2 of O's 2 kinds (3 Zr at a mean 2.09 Å in the crystal); a small coupling of Zr is rough", "HSE06": 11.8, "DD-PBE0": 10.2, "r²SCAN": 10.8, "PBEsol": 8.97}, {"member": "H_i, S = 1/2", "note": "a small coupling of Zr is rough", "HSE06": -15.0, "DD-PBE0": -15.4, "r²SCAN": -15.8, "PBEsol": -16.8}, {"member": "Nb_Zr, S = 1/2", "note": "a small coupling of Zr is rough; perhaps not the lowest state", "HSE06": -13.7, "DD-PBE0": -14.5, "r²SCAN": -15.0, "PBEsol": -15.8}], "agreement": {"margin": 1.0, "all methods": {"on_each_member's_sign": {"agree": 4, "disagree": 0}, "on_each_pair's_order": {"agree": 5, "disagree": 0, "too_close_to_tell": 1}}, "DD-PBE0 against HSE06": {"on_each_member's_sign": {"agree": 4, "disagree": 0}, "on_each_pair's_order": {"agree": 5, "disagree": 0, "too_close_to_tell": 1}, "mean_difference": -0.958, "mean_absolute_difference_as_percent_of_the_mean_size": 7.7, "mean_absolute_difference_in_changes_between_members_as_percent_of_their_mean_size": 3.7}, "r²SCAN against HSE06": {"on_each_member's_sign": {"agree": 4, "disagree": 0}, "on_each_pair's_order": {"agree": 5, "disagree": 0, "too_close_to_tell": 1}, "mean_difference": -1.05, "mean_absolute_difference_as_percent_of_the_mean_size": 8.4, "mean_absolute_difference_in_changes_between_members_as_percent_of_their_mean_size": 1.5}, "PBEsol against HSE06": {"on_each_member's_sign": {"agree": 4, "disagree": 0}, "on_each_pair's_order": {"agree": 5, "disagree": 0, "too_close_to_tell": 1}, "mean_difference": -2.19, "mean_absolute_difference_as_percent_of_the_mean_size": 17.7, "mean_absolute_difference_in_changes_between_members_as_percent_of_their_mean_size": 3.0}}}]}